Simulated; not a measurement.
{"formula": "Ba3Ga10GeO20", "space_group": "C2/m", "property": "infrared spectrum", "method": {"name": "r²SCAN, from the harmonic vibrations at Γ and the Born charges", "program": "dft", "known_error": "In our tests of r²SCAN on 200 measured infrared and Raman lines of 41 crystals, half of the frequencies were within 1.6% and nine in ten within 7%, soft ones worst, but no intensity was compared with a measurement."}, "notes": ["By symmetry, the optical modes are 25Ag + 23Bg, seen in Raman spectra alone; and 23Au + 28Bu, seen in infrared spectra alone.", "Only a few kinds of bond are examined in naming a mode's motion, so it may also stretch others.", "The lines are at their harmonic, transverse frequencies. Stability away from Γ wasn't calculated. Intensities are areas, averaged over directions and for a mole of the formula as it's written. A relative one has the largest as 100, and is null where symmetry forbids the line. Brackets give the direction of the field that is absorbed. Only the main shares of the kinetic energy are given.", "The remaining notes are on the crystal's structure and ground state.", "The gap in r²SCAN is typically 20 to 30% too narrow, by our tests."], "values": {"infrared_active_lines": 51, "strongest_line_cm-1": 443, "its_intensity_km_per_mol": 3117, "total_intensity_km_per_mol": 20561, "highest_polar_longitudinal_frequency_cm-1": 850, "lines": [{"frequency_cm-1": 55, "symmetry": "Au (∥ b)", "relative_intensity": 0, "raman_active": false, "kinetic_energy": "Ba 67%, Ga 19%"}, {"frequency_cm-1": 68, "symmetry": "Bg", "relative_intensity": null, "raman_active": true, "kinetic_energy": "Ba 74%"}, {"frequency_cm-1": 72, "symmetry": "Ag", "relative_intensity": null, "raman_active": true, "kinetic_energy": "Ba 93%"}, {"frequency_cm-1": 76, "symmetry": "Bu (⊥ b)", "relative_intensity": 9, "raman_active": false, "kinetic_energy": "Ba 64%, O 17%, Ga 17%"}, {"frequency_cm-1": 78, "symmetry": "Bu (⊥ b)", "relative_intensity": 0, "raman_active": false, "kinetic_energy": "Ba 92%"}, {"frequency_cm-1": 79, "symmetry": "Au (∥ b)", "relative_intensity": 10, "raman_active": false, "kinetic_energy": "Ba 51%, O 33%"}, {"frequency_cm-1": 92, "symmetry": "Bu (⊥ b)", "relative_intensity": 0, "raman_active": false, "kinetic_energy": "Ba 52%, Ga 24%, O 17%"}, {"frequency_cm-1": 105, "symmetry": "Ag", "relative_intensity": null, "raman_active": true, "kinetic_energy": "Ba 78%, Ga 18%"}, {"frequency_cm-1": 106, "symmetry": "Au (∥ b)", "relative_intensity": 0, "raman_active": false, "kinetic_energy": "O 34%, Ba 33%, Ga 31%"}, {"frequency_cm-1": 106, "symmetry": "Bu (⊥ b)", "relative_intensity": 2, "raman_active": false, "kinetic_energy": "Ba 33%, O 30%, Ga 27%"}, {"frequency_cm-1": 109, "symmetry": "Bg", "relative_intensity": null, "raman_active": true, "kinetic_energy": "Ga 64%, O 31%"}, {"frequency_cm-1": 109, "symmetry": "Au (∥ b)", "relative_intensity": 0, "raman_active": false, "kinetic_energy": "Ga 63%, O 24%"}, {"frequency_cm-1": 110, "symmetry": "Ag", "relative_intensity": null, "raman_active": true, "kinetic_energy": "Ga 61%, O 36%"}, {"frequency_cm-1": 127, "symmetry": "Bg", "relative_intensity": null, "raman_active": true, "kinetic_energy": "Ga 73%, O 25%"}, {"frequency_cm-1": 130, "symmetry": "Bu (⊥ b)", "relative_intensity": 10, "raman_active": false, "kinetic_energy": "Ba 51%, O 28%"}, {"frequency_cm-1": 130, "symmetry": "Bg", "relative_intensity": null, "raman_active": true, "kinetic_energy": "Ga 75%, O 25%"}, {"frequency_cm-1": 138, "symmetry": "Ag", "relative_intensity": null, "raman_active": true, "kinetic_energy": "Ga 68%, O 24%"}, {"frequency_cm-1": 145, "symmetry": "Au (∥ b)", "relative_intensity": 2, "raman_active": false, "kinetic_energy": "O 51%, Ga 45%"}, {"frequency_cm-1": 150, "symmetry": "Bg", "relative_intensity": null, "raman_active": true, "kinetic_energy": "Ga 51%, O 49%"}, {"frequency_cm-1": 153, "symmetry": "Bu (⊥ b)", "relative_intensity": 0, "raman_active": false, "kinetic_energy": "Ga 36%, Ba 32%, O 28%"}, {"frequency_cm-1": 155, "symmetry": "Bg", "relative_intensity": null, "raman_active": true, "kinetic_energy": "O 50%, Ga 37%"}, {"frequency_cm-1": 161, "symmetry": "Ag", "relative_intensity": null, "raman_active": true, "kinetic_energy": "O 59%, Ga 38%"}, {"frequency_cm-1": 170, "symmetry": "Bu (⊥ b)", "relative_intensity": 2, "raman_active": false, "kinetic_energy": "O 44%, Ga 32%, Ge 21%"}, {"frequency_cm-1": 179, "symmetry": "Bg", "relative_intensity": null, "raman_active": true, "kinetic_energy": "Ga 62%, O 38%"}, {"frequency_cm-1": 179, "symmetry": "Ag", "relative_intensity": null, "raman_active": true, "kinetic_energy": "Ga 59%, O 38%"}, {"frequency_cm-1": 181, "symmetry": "Au (∥ b)", "relative_intensity": 3, "raman_active": false, "kinetic_energy": "Ga 77%"}, {"frequency_cm-1": 183, "symmetry": "Bu (⊥ b)", "relative_intensity": 2, "raman_active": false, "kinetic_energy": "O 56%, Ga 30%"}, {"frequency_cm-1": 190, "symmetry": "Bg", "relative_intensity": null, "raman_active": true, "kinetic_energy": "O 65%, Ga 33%"}, {"frequency_cm-1": 192, "symmetry": "Au (∥ b)", "relative_intensity": 0, "raman_active": false, "kinetic_energy": "Ga 57%, O 36%"}, {"frequency_cm-1": 201, "symmetry": "Ag", "relative_intensity": null, "raman_active": true, "kinetic_energy": "Ga 53%, O 38%"}, {"frequency_cm-1": 207, "symmetry": "Bu (⊥ b)", "relative_intensity": 0, "raman_active": false, "kinetic_energy": "Ga 68%, O 29%"}, {"frequency_cm-1": 208, "symmetry": "Bg", "relative_intensity": null, "raman_active": true, "kinetic_energy": "Ga 76%, O 23%"}, {"frequency_cm-1": 216, "symmetry": "Bu (⊥ b)", "relative_intensity": 12, "raman_active": false, "kinetic_energy": "O 45%, Ga 43%"}, {"frequency_cm-1": 219, "symmetry": "Au (∥ b)", "relative_intensity": 0, "raman_active": false, "kinetic_energy": "Ga 50%, O 48%"}, {"frequency_cm-1": 220, "symmetry": "Ag", "relative_intensity": null, "raman_active": true, "kinetic_energy": "Ga 53%, O 46%"}, {"frequency_cm-1": 224, "symmetry": "Bu (⊥ b)", "relative_intensity": 0, "raman_active": false, "kinetic_energy": "O 73%, Ga 19%"}, {"frequency_cm-1": 229, "symmetry": "Au (∥ b)", "relative_intensity": 10, "raman_active": false, "kinetic_energy": "O 55%, Ga 44%"}, {"frequency_cm-1": 233, "symmetry": "Bu (⊥ b)", "relative_intensity": 20, "raman_active": false, "kinetic_energy": "Ga 53%, O 40%"}, {"frequency_cm-1": 240, "symmetry": "Ag", "relative_intensity": null, "raman_active": true, "kinetic_energy": "Ga 57%, O 43%"}, {"frequency_cm-1": 247, "symmetry": "Ag", "relative_intensity": null, "raman_active": true, "kinetic_energy": "Ga 58%, O 42%"}, {"frequency_cm-1": 253, "symmetry": "Au (∥ b)", "relative_intensity": 0, "raman_active": false, "kinetic_energy": "Ga 49%, O 32%, Ge 18%"}, {"frequency_cm-1": 255, "symmetry": "Bg", "relative_intensity": null, "raman_active": true, "kinetic_energy": "Ga 61%, O 39%"}, {"frequency_cm-1": 261, "symmetry": "Bu (⊥ b)", "relative_intensity": 9, "raman_active": false, "kinetic_energy": "Ga 63%, O 30%"}, {"frequency_cm-1": 261, "symmetry": "Bg", "relative_intensity": null, "raman_active": true, "kinetic_energy": "O 72%, Ga 28%"}, {"frequency_cm-1": 273, "symmetry": "Ag", "relative_intensity": null, "raman_active": true, "kinetic_energy": "O 82%, Ga 18%"}, {"frequency_cm-1": 276, "symmetry": "Bu (⊥ b)", "relative_intensity": 33, "raman_active": false, "kinetic_energy": "O 76%, Ga 23%"}, {"frequency_cm-1": 283, "symmetry": "Au (∥ b)", "relative_intensity": 0, "raman_active": false, "kinetic_energy": "O 67%, Ga 26%"}, {"frequency_cm-1": 299, "symmetry": "Bu (⊥ b)", "relative_intensity": 3, "raman_active": false, "kinetic_energy": "Ga 63%, O 26%"}, {"frequency_cm-1": 305, "symmetry": "Au (∥ b)", "relative_intensity": 2, "raman_active": false, "kinetic_energy": "Ga 58%, Ge 26%, O 16%"}, {"frequency_cm-1": 311, "symmetry": "Bg", "relative_intensity": null, "raman_active": true, "kinetic_energy": "Ga 65%, O 35%"}, {"frequency_cm-1": 312, "symmetry": "Ag", "relative_intensity": null, "raman_active": true, "kinetic_energy": "Ga 67%, O 32%"}, {"frequency_cm-1": 320, "symmetry": "Bu (⊥ b)", "relative_intensity": 2, "raman_active": false, "kinetic_energy": "O 49%, Ge 30%, Ga 21%"}, {"frequency_cm-1": 326, "symmetry": "Bg", "relative_intensity": null, "raman_active": true, "kinetic_energy": "Ga 52%, O 47%"}, {"frequency_cm-1": 340, "symmetry": "Ag", "relative_intensity": null, "raman_active": true, "kinetic_energy": "O 76%, Ga 24%"}, {"frequency_cm-1": 349, "symmetry": "Bu (⊥ b)", "relative_intensity": 17, "raman_active": false, "kinetic_energy": "O 57%, Ga 40%", "motion": "stretches Ga–O"}, {"frequency_cm-1": 351, "symmetry": "Au (∥ b)", "relative_intensity": 5, "raman_active": false, "kinetic_energy": "O 87%"}, {"frequency_cm-1": 387, "symmetry": "Bg", "relative_intensity": null, "raman_active": true, "kinetic_energy": "O 94%", "motion": "stretches Ga–O"}, {"frequency_cm-1": 391, "symmetry": "Ag", "relative_intensity": null, "raman_active": true, "kinetic_energy": "O 93%"}, {"frequency_cm-1": 406, "symmetry": "Au (∥ b)", "relative_intensity": 9, "raman_active": false, "kinetic_energy": "O 68%, Ga 32%"}, {"frequency_cm-1": 407, "symmetry": "Bu (⊥ b)", "relative_intensity": 39, "raman_active": false, "kinetic_energy": "O 48%, Ge 29%, Ga 23%"}, {"frequency_cm-1": 416, "symmetry": "Bg", "relative_intensity": null, "raman_active": true, "kinetic_energy": "O 76%, Ga 24%"}, {"frequency_cm-1": 429, "symmetry": "Ag", "relative_intensity": null, "raman_active": true, "kinetic_energy": "O 96%", "motion": "stretches Ga–O"}, {"frequency_cm-1": 433, "symmetry": "Bu (⊥ b)", "relative_intensity": 9, "raman_active": false, "kinetic_energy": "O 72%, Ga 23%"}, {"frequency_cm-1": 439, "symmetry": "Ag", "relative_intensity": null, "raman_active": true, "kinetic_energy": "O 73%, Ga 27%"}, {"frequency_cm-1": 443, "symmetry": "Au (∥ b)", "relative_intensity": 100, "raman_active": false, "kinetic_energy": "O 78%", "motion": "stretches Ga–O"}, {"frequency_cm-1": 458, "symmetry": "Bg", "relative_intensity": null, "raman_active": true, "kinetic_energy": "O 83%, Ga 17%"}, {"frequency_cm-1": 476, "symmetry": "Bu (⊥ b)", "relative_intensity": 20, "raman_active": false, "kinetic_energy": "O 79%, Ga 20%", "motion": "stretches Ga–O"}, {"frequency_cm-1": 486, "symmetry": "Au (∥ b)", "relative_intensity": 6, "raman_active": false, "kinetic_energy": "O 87%", "motion": "stretches Ga–O"}, {"frequency_cm-1": 496, "symmetry": "Au (∥ b)", "relative_intensity": 0, "raman_active": false, "kinetic_energy": "O 87%", "motion": "stretches Ga–O and Ge–O"}, {"frequency_cm-1": 498, "symmetry": "Bg", "relative_intensity": null, "raman_active": true, "kinetic_energy": "O 83%, Ga 17%", "motion": "stretches Ga–O"}, {"frequency_cm-1": 504, "symmetry": "Ag", "relative_intensity": null, "raman_active": true, "kinetic_energy": "O 77%, Ga 23%", "motion": "stretches Ga–O"}, {"frequency_cm-1": 505, "symmetry": "Bu (⊥ b)", "relative_intensity": 78, "raman_active": false, "kinetic_energy": "O 78%", "motion": "stretches Ga–O"}, {"frequency_cm-1": 518, "symmetry": "Bu (⊥ b)", "relative_intensity": 4, "raman_active": false, "kinetic_energy": "O 86%"}, {"frequency_cm-1": 518, "symmetry": "Ag", "relative_intensity": null, "raman_active": true, "kinetic_energy": "O 95%"}, {"frequency_cm-1": 535, "symmetry": "Ag", "relative_intensity": null, "raman_active": true, "kinetic_energy": "O 79%, Ga 21%"}, {"frequency_cm-1": 570, "symmetry": "Bu (⊥ b)", "relative_intensity": 75, "raman_active": false, "kinetic_energy": "O 86%", "motion": "stretches Ga–O"}, {"frequency_cm-1": 589, "symmetry": "Bg", "relative_intensity": null, "raman_active": true, "kinetic_energy": "O 90%", "motion": "stretches Ga–O"}, {"frequency_cm-1": 601, "symmetry": "Ag", "relative_intensity": null, "raman_active": true, "kinetic_energy": "O 97%", "motion": "stretches Ga–O and Ge–O"}, {"frequency_cm-1": 603, "symmetry": "Bu (⊥ b)", "relative_intensity": 27, "raman_active": false, "kinetic_energy": "O 89%", "motion": "stretches Ga–O and Ge–O"}, {"frequency_cm-1": 626, "symmetry": "Bg", "relative_intensity": null, "raman_active": true, "kinetic_energy": "O 91%", "motion": "stretches Ga–O"}, {"frequency_cm-1": 630, "symmetry": "Au (∥ b)", "relative_intensity": 6, "raman_active": false, "kinetic_energy": "O 92%", "motion": "stretches Ga–O"}, {"frequency_cm-1": 638, "symmetry": "Ag", "relative_intensity": null, "raman_active": true, "kinetic_energy": "O 93%", "motion": "stretches Ga–O"}, {"frequency_cm-1": 650, "symmetry": "Bu (⊥ b)", "relative_intensity": 11, "raman_active": false, "kinetic_energy": "O 90%", "motion": "stretches Ga–O"}, {"frequency_cm-1": 656, "symmetry": "Au (∥ b)", "relative_intensity": 5, "raman_active": false, "kinetic_energy": "O 92%", "motion": "stretches Ga–O"}, {"frequency_cm-1": 663, "symmetry": "Ag", "relative_intensity": null, "raman_active": true, "kinetic_energy": "O 93%", "motion": "stretches Ga–O"}, {"frequency_cm-1": 683, "symmetry": "Bg", "relative_intensity": null, "raman_active": true, "kinetic_energy": "O 93%", "motion": "stretches Ga–O"}, {"frequency_cm-1": 684, "symmetry": "Au (∥ b)", "relative_intensity": 42, "raman_active": false, "kinetic_energy": "O 92%", "motion": "stretches Ga–O"}, {"frequency_cm-1": 701, "symmetry": "Au (∥ b)", "relative_intensity": 15, "raman_active": false, "kinetic_energy": "O 91%", "motion": "stretches Ga–O"}, {"frequency_cm-1": 711, "symmetry": "Bg", "relative_intensity": null, "raman_active": true, "kinetic_energy": "O 92%", "motion": "stretches Ga–O"}, {"frequency_cm-1": 714, "symmetry": "Ag", "relative_intensity": null, "raman_active": true, "kinetic_energy": "O 91%", "motion": "stretches Ga–O"}, {"frequency_cm-1": 726, "symmetry": "Bu (⊥ b)", "relative_intensity": 10, "raman_active": false, "kinetic_energy": "O 92%", "motion": "stretches Ga–O"}, {"frequency_cm-1": 743, "symmetry": "Bg", "relative_intensity": null, "raman_active": true, "kinetic_energy": "O 91%", "motion": "stretches Ga–O"}, {"frequency_cm-1": 744, "symmetry": "Au (∥ b)", "relative_intensity": 0, "raman_active": false, "kinetic_energy": "O 95%", "motion": "stretches Ga–O"}, {"frequency_cm-1": 749, "symmetry": "Bu (⊥ b)", "relative_intensity": 18, "raman_active": false, "kinetic_energy": "O 95%", "motion": "stretches Ga–O"}, {"frequency_cm-1": 764, "symmetry": "Ag", "relative_intensity": null, "raman_active": true, "kinetic_energy": "O 94%", "motion": "stretches Ga–O"}, {"frequency_cm-1": 794, "symmetry": "Bg", "relative_intensity": null, "raman_active": true, "kinetic_energy": "O 96%", "motion": "stretches Ga–O"}, {"frequency_cm-1": 804, "symmetry": "Ag", "relative_intensity": null, "raman_active": true, "kinetic_energy": "O 94%", "motion": "stretches Ga–O"}, {"frequency_cm-1": 823, "symmetry": "Bu (⊥ b)", "relative_intensity": 25, "raman_active": false, "kinetic_energy": "O 92%", "motion": "stretches Ga–O"}, {"frequency_cm-1": 825, "symmetry": "Au (∥ b)", "relative_intensity": 1, "raman_active": false, "kinetic_energy": "O 92%", "motion": "stretches Ga–O"}]}, "structure": {"cell": {"a": 15.949, "b": 11.693, "c": 5.088, "beta": 107.54}, "sites": [["Ba", "2a", 0, 0, 0], ["Ba", "4i", 0.281, 0, 0.2581], ["Ga", "4h", 0, 0.367, 0.5], ["Ga", "8j", 0.1371, 0.289, 0.1662], ["Ga", "8j", 0.1458, 0.1382, 0.6607], ["Ge", "2b", 0, 0.5, 0], ["O", "4i", 0.098, 0, 0.5259], ["O", "4i", 0.4375, 0, 0.625], ["O", "8j", 0.0696, 0.3851, 0.8954], ["O", "8j", 0.0843, 0.2567, 0.4394], ["O", "8j", 0.1408, 0.1473, 0.0165], ["O", "8j", 0.2388, 0.3653, 0.3264]], "relaxed_in": "r²SCAN", "starting_structure": "a guess, made by putting other elements into another crystal's structure, and relaxing or resizing it with learned potentials"}, "ground_state": {"method": "r²SCAN", "program": "dft", "energy_above_hull_meV_per_atom": 0, "magnetic_order": "none"}, "notes_on_the_results": {"notes": ["The Born charges, as means over directions and each element's atoms, are 2.73 for Ba, 2.87 for Ga, 3.88 for Ge and −2.04 for O. A line's dipole needn't follow from the mean Born charges, since their principal values run from −2.63 to −1.29 for O."]}, "run_times": {"this_property": ["r²SCAN DFPT Γ-point phonons, permittivity and Born charges with their ground state (34 atoms, 24 k-points, further k-points of its own for the field's response): 2.8 min on 16 vCPUs (Intel Xeon)."]}}